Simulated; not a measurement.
{"material": "R3c BiFeO₃(11-20) on Fm-3m CaF₂(110)", "family": "junctions of semiconductors and insulators", "design": {"substrate": "CaF2", "film": "BiFeO3", "fit": 1}, "method": "One abrupt interface between two stoichiometric slabs in vacuum, at 0 K, with the film strained to the substrate. Indices are on the axes of each space group's standard setting. Each crystal was relaxed beforehand in r²SCAN+rVV10 in VASP. The learned potential PET-MAD ranked its faces and endings, and with D3 chose the arrangement, and but for magnetic metals and some other magnets set the film's thinning and inner displacements and each slab's far face, which DFT holds as they are. r²SCAN+rVV10 in our DFT code (PAW, 480 eV, dipole correction) relaxed up to 6 Å on each side of the interface, and the same atoms of each slab alone, for up to three pairs of endings. The values are those of the pair with the highest work of separation less the cost of its two cuts, which is the potential's less what the bare slabs gain in DFT. Band edges are those of the unstrained bulk crystals in HSE06, plus any spin–orbit shift from r²SCAN in VASP, lined up by the atoms' potentials in each slab's middle, and followed to the interface along any field there.", "check_against_measurements": {"summary": "The valence offsets were compared with published measurements on 103 pairs, whatever face was measured, and the conduction offsets on 40, many of them derived from measured gaps. They were 0.91 and 0.93 eV off (root mean square). Half of the valence offsets were within 0.38 eV, but 19 missed by over 1 eV, and the worst by 3.9 eV. Sorted afterwards, those with a face that is said to be made neutral by a partly filled plane, or with a warning of a field, did no better than predicting no change, and those with a gap of over 6 eV were about 1.2 eV off. The work and the dipole are unchecked. About a fifth of the library was added after this comparison: most of its magnets, ordered alloys and semimetals, every crystal of over 24 atoms, and those with Pr, Nd or a noble gas.", "properties": {"valence offset": {"bar": "missed, with a mean error in a change of 0.92 eV, against a bar of 0.35 and 1.76 for predicting no change", "least_change_taken_as_resolved": "0.95 eV"}, "conduction offset": {"bar": "missed, with a mean error in a change of 0.70 eV, against a bar of 0.35 and 1.42 for predicting no change", "least_change_taken_as_resolved": "0.95 eV"}}}, "known_limit": "Our DFT code often warns that a k-mesh, which is shifted off Γ, lacks the crystal's symmetry. For 107 bulk crystals with that warning, the HSE06 gaps were within 0.1 eV of VASP's. Its effect on the slabs is untested.", "warnings": ["HSE06 can miss a magnet's gap by over 1 eV. It makes those of iron(III)'s and chromium(III)'s oxides too wide, and those of manganese(II)'s compounds too narrow.", "Nothing tests how far the two crystals would react in time, or whether this interface could be grown. Other faces, endings or oxygen contents can give very different values."], "caution": "Some of these results are doubtful; see the notes after them.", "substrate": {"formula": "CaF2", "space_group": "Fm-3m", "lattice_lengths_A": [5.427, 5.427, 5.427], "face": "(110)", "cells_in_the_ending": 1, "outer_planes_before_relaxing": "CaF₂, CaF₂ at 1.9 Å", "on_the_relaxed_bare_face": "each element's outermost atom lies at a depth of 0.0 Å for F and 0.2 Å for Ca", "hse06_gap_eV": 9.49, "r2scan_rvv10_gap_without_spin_orbit_coupling_eV": 7.94, "spin_orbit_coupling_included": false, "bare_ionisation_energy_eV": 8.77, "bare_electron_affinity_eV": -0.72}, "film": {"formula": "BiFeO3", "space_group": "R3c", "lattice_lengths_A": [5.558, 5.558, 13.717], "face": "(11-20)", "cells_in_the_ending": 1, "outer_planes_before_relaxing": "O₂, O at 0.9 Å, Bi₂Fe₂ at 1.3 Å, O at 1.7 Å (the cut goes through a plane of O₃, and leaves it partly filled, with O₂)", "on_the_relaxed_bare_face": "each element's outermost atom lies at a depth of 0.0 Å for O, 0.7 Å for Bi and 1.3 Å for Fe", "space_group_note": "The group is that without the spins. The cell was relaxed in a magnetic order of lower symmetry.", "note": "The lattice lengths are the unstrained crystal's, and the bare levels the strained film's.", "hse06_gap_eV": 3.38, "r2scan_rvv10_gap_without_spin_orbit_coupling_eV": 1.89, "spin_orbit_coupling_included": false, "bare_ionisation_energy_eV": 6.42, "bare_electron_affinity_eV": 3.04}, "fit": "1 cell of BiFeO₃(11-20) on 2 of CaF₂(110), with [1-10-1] along [001], in 41.6 Å² and 130 atoms; the film is strained by −2.4% and −3.1% in the plane and +1.8% along its normal", "values": {"valence_offset_eV": 3.18, "conduction_offset_eV": -2.93, "work_of_separation_J_per_m2": 1.06, "shortest_distance_across_A": 2.27, "interface_dipole_eV": 0.82, "alignment": "straddling (type I), with the lower conduction edge in BiFeO₃ and the higher valence edge in BiFeO₃"}, "standard_errors": {}, "definitions": {"valence_offset_eV": "The film's valence edge less the substrate's.", "conduction_offset_eV": "The film's conduction edge less the substrate's.", "work_of_separation_J_per_m2": "The energy to part the interface into two relaxed slabs, with the film still strained.", "shortest_distance_across_A": "The shortest distance between an atom of the substrate and one of the film.", "interface_dipole_eV": "How far joining raises the film's levels against the substrate's, from where a common vacuum level puts them."}, "search": ["the learned potential PET-MAD, with D3's dispersion, relaxed 30 placings of 3 pairs of endings, and has a work of separation of 1.15 J/m² for this one", "CaF₂ ends, before relaxing and in one cell of its face, in CaF₂, CaF₂ at 1.9 Å", "BiFeO₃ ends, before relaxing and in one cell of its face, in O₂, O at 0.9 Å, Bi₂Fe₂ at 1.3 Å, O at 1.7 Å (the cut goes through a plane of O₃, and leaves it partly filled, with O₂)", "the potential has no spin, and was given Ga in place of Fe"], "other_endings": ["in the same DFT with BiFeO₃ ending in O, O at 0.4 Å, O at 1.3 Å, Bi₂Fe₂ at 1.7 Å (the cut goes through a plane of O₂, and leaves it partly filled, with O), which ranks 0.04 J/m² behind: valence offset +2.85 eV, conduction offset −3.26 eV, dipole +1.23 eV and work of separation 0.98 J/m², with a bare ionisation energy of 7.15 eV for BiFeO₃ and O–Ca nearest across (its joined cell's furthest atom, of O, moved 0.85 Å)", "in the same DFT with BiFeO₃ ending in O, O at 0.4 Å, O at 1.1 Å, Bi₂Fe₂ at 1.5 Å (the cut goes through a plane of O₃, and leaves it partly filled, with O), which ranks 0.16 J/m² behind: valence offset +3.21 eV, conduction offset −2.90 eV, dipole +1.43 eV and work of separation 0.97 J/m², with a bare ionisation energy of 6.99 eV for BiFeO₃ and O–Ca nearest across (its joined cell's furthest atom, of Bi, moved 0.82 Å)"], "bonding": "shortest distance across 2.27 Å (Bi–F, the film's atom first); contacts within 1.17 times their covalent radii and 0.7 Å of both atoms' shortest: Bi–F 2.4 per nm² at 2.27 Å, O–Ca 7.2 per nm² at 2.33–2.55 Å", "magnetism": ["bulk BiFeO₃ is antiferromagnetic, with 4.0 µB on Fe, which came lowest from 6 collinear starts in VASP's r²SCAN before it was relaxed, by 89 meV for each magnetic atom; longer and non-collinear orders weren't tried, and the real crystal's may differ", "in our DFT code's spheres, which differ from VASP's, its magnetic atoms nearest the interface have 3.4 to 3.6 µB on Fe, against 3.5 to 3.6 µB on Fe at the bare face; inside the slab they have 3.7 µB on Fe", "BiFeO₃'s cells are counted as magnetic ones, and its slab's moments needn't cancel", "BiFeO₃'s edges leave out spin–orbit coupling", "with spins started as in the bulk, the joined cell has 0.0 µB, and its parts 0.0"], "moments_of_the_structures_atoms_bohr_magnetons": [-0.0, 0.0, -0.0, 0.0, -0.0, -0.0, -0.0, 0.0, 0.0, -0.0, 0.0, 0.0, 0.0, -0.0, -0.0, -0.0, 0.0, 0.0, 0.0, -0.0, 0.0, 0.0, 0.0, -0.0, -0.0, -0.0, 0.0, -0.0, -0.0, 0.0, 0.0, 0.0, 0.0, 0.0, -0.0, 0.0, 0.0, 0.0, 0.0, 0.0, -0.0, 0.0, -0.0, 0.0, -0.0, -0.0, 0.0, -0.0, -0.0, 0.0, 0.0, 0.0, 0.0, 0.0, 0.0, 0.0, 0.0, -0.0, 0.0, 0.0, -0.18, 0.2, -0.12, -0.0, -0.0, 3.5, -3.52, -0.0, 0.16, 0.07, 0.03, -0.06, -0.05, -0.0, 0.0, 3.66, -3.69, 0.03, 0.05, 0.04, -0.07, -0.05, -0.05, -0.0, 0.0, 3.7, -3.7, 0.05, 0.05, 0.06, -0.06, -0.05, -0.05, -0.0, 0.0, 3.7, -3.7, 0.05, 0.06, 0.06, -0.06, -0.04, -0.05, -0.0, 0.0, 3.7, -3.71, 0.05, 0.01, 0.05, -0.06, -0.07, -0.05, -0.0, 0.0, 3.65, -3.72, 0.05, 0.07, -0.03, -0.08, -0.02, 0.05, 0.0, 0.0, 3.64, -3.45, 0.09, -0.17, 0.11], "structure": {"cell_A": [[0.0, 5.427, 0.0], [-7.675, 0.0, 0.0], [0.0, 0.0, 51.84]], "symbols": "Ca F F Ca F F Ca F F Ca F F Ca F F Ca F F Ca F F Ca F F Ca F F Ca F F Ca F F Ca F F Ca F F Ca F F Ca F F Ca F F Ca F F Ca F F Ca F F Ca F F O O O Bi Bi Fe Fe O O O O O O Bi Bi Fe Fe O O O O O O Bi Bi Fe Fe O O O O O O Bi Bi Fe Fe O O O O O O Bi Bi Fe Fe O O O O O O Bi Bi Fe Fe O O O O O O Bi Bi Fe Fe O O O", "substrate_atoms": 60, "positions_from_the_learned_potential_A": [[-1.92, 2.71, 6.86], [-3.83, 4.0, 6.68], [-3.83, 1.43, 6.67], [-3.84, 5.43, 8.53], [-1.92, 1.35, 8.64], [-1.92, 4.08, 8.64], [-1.92, 2.71, 10.56], [-3.84, 4.07, 10.52], [-3.84, 1.35, 10.52], [-3.84, 0.0, 12.45], [-1.92, 1.36, 12.45], [-1.92, 4.07, 12.45], [-1.92, 2.71, 14.37], [-3.84, 4.07, 14.37], [-3.84, 1.36, 14.37], [-3.84, 0.0, 16.29], [-1.92, 1.36, 16.29], [-1.92, 4.07, 16.29], [-1.92, 2.71, 18.21], [-3.84, 4.07, 18.21], [-3.84, 1.36, 18.21], [-3.86, 5.42, 20.09], [-1.91, 1.35, 20.12], [-1.91, 4.09, 20.13], [-1.92, 2.72, 21.97], [-3.85, 4.05, 22.04], [-3.83, 1.35, 22.0], [-3.88, 5.42, 23.87], [-2.01, 1.46, 23.9], [-1.98, 4.03, 24.02], [-5.75, 2.71, 6.86], [-7.67, 4.0, 6.68], [-7.67, 1.43, 6.67], [-7.67, 5.43, 8.53], [-5.75, 1.35, 8.64], [-5.75, 4.08, 8.64], [-5.76, 2.71, 10.56], [-7.67, 4.07, 10.52], [-7.67, 1.35, 10.52], [0.0, 0.0, 12.45], [-5.76, 1.36, 12.45], [-5.76, 4.07, 12.45], [-5.76, 2.71, 14.37], [0.0, 4.07, 14.37], [-7.67, 1.36, 14.37], [-7.67, 0.0, 16.29], [-5.76, 1.36, 16.29], [-5.76, 4.07, 16.29], [-5.76, 2.71, 18.21], [-7.67, 4.07, 18.21], [0.0, 1.36, 18.21], [-7.66, 5.43, 20.12], [-5.77, 1.36, 20.16], [-5.77, 4.06, 20.16], [-5.76, 2.68, 22.14], [-7.66, 4.03, 22.11], [-0.02, 1.31, 22.1], [-7.58, 5.36, 24.0], [-5.71, 1.27, 23.96], [-5.67, 4.01, 24.16], [-3.9, 3.53, 45.09], [-0.24, 1.66, 45.17], [-5.66, 0.41, 44.59], [-6.0, 2.5, 44.28], [-2.27, 2.57, 43.99], [-0.25, 0.27, 43.98], [-4.05, 5.12, 44.12], [-2.25, 0.29, 44.0], [-4.16, 1.86, 42.84], [-7.46, 4.3, 42.87], [-7.5, 1.53, 42.51], [-4.19, 4.58, 42.31], [-2.07, 3.17, 41.64], [-2.36, 5.42, 41.23], [-6.16, 0.01, 41.27], [-4.1, 2.9, 41.28], [-0.21, 2.93, 41.26], [-5.96, 3.16, 40.86], [-0.37, 4.64, 40.12], [-3.65, 1.6, 39.93], [-3.66, 4.33, 39.77], [-0.33, 1.9, 39.6], [-5.93, 0.46, 38.84], [-6.16, 2.71, 38.45], [-2.32, 2.71, 38.45], [-0.23, 0.22, 38.46], [-4.07, 0.22, 38.44], [-2.09, 0.46, 38.06], [-4.17, 1.9, 37.29], [-7.5, 4.34, 37.12], [-7.49, 1.62, 36.94], [-4.17, 4.62, 36.77], [-2.09, 3.18, 36.01], [-2.32, 5.42, 35.62], [-6.16, 5.42, 35.62], [-4.07, 2.93, 35.63], [-0.23, 2.93, 35.6], [-5.93, 3.18, 35.23], [-0.33, 4.62, 34.46], [-3.66, 1.62, 34.29], [-3.66, 4.33, 34.11], [-0.33, 1.9, 33.94], [-5.93, 0.46, 33.18], [-6.16, 2.71, 32.79], [-2.32, 2.71, 32.79], [-0.23, 0.22, 32.8], [-4.07, 0.22, 32.77], [-2.09, 0.46, 32.4], [-4.17, 1.9, 31.63], [-7.45, 4.3, 31.49], [-7.46, 1.6, 31.29], [-4.22, 4.58, 31.15], [-2.07, 3.09, 30.43], [-2.33, 5.39, 30.02], [-6.12, 5.41, 30.06], [-4.03, 2.88, 29.88], [-0.24, 2.91, 29.93], [-5.92, 3.21, 29.47], [-0.39, 4.66, 28.92], [-3.87, 1.33, 28.85], [-3.42, 4.13, 28.46], [-0.24, 1.89, 28.3], [-5.91, 5.23, 27.31], [-6.37, 2.89, 27.01], [-2.04, 2.5, 25.89], [-0.12, 0.17, 27.31], [-4.11, 0.12, 27.49], [-0.26, 1.35, 25.84], [-3.18, 0.55, 26.04], [-0.3, 4.04, 26.2]], "relaxed_positions_A": [[-1.92, 2.71, 6.86], [-3.83, 4.0, 6.68], [-3.83, 1.43, 6.67], [-3.84, 5.43, 8.53], [-1.92, 1.35, 8.64], [-1.92, 4.08, 8.64], [-1.92, 2.71, 10.56], [-3.84, 4.07, 10.52], [-3.84, 1.35, 10.52], [-3.84, 0.0, 12.45], [-1.92, 1.36, 12.45], [-1.92, 4.07, 12.45], [-1.92, 2.71, 14.37], [-3.84, 4.07, 14.37], [-3.84, 1.36, 14.37], [-3.84, 0.0, 16.29], [-1.92, 1.36, 16.29], [-1.92, 4.07, 16.29], [-1.92, 2.71, 18.21], [-3.84, 4.07, 18.21], [-3.84, 1.36, 18.21], [-3.86, 5.42, 20.11], [-1.91, 1.36, 20.1], [-1.91, 4.09, 20.11], [-1.91, 2.73, 21.97], [-3.84, 4.05, 22.02], [-3.83, 1.35, 21.99], [-3.87, 5.42, 23.87], [-2.0, 1.46, 23.86], [-1.97, 4.04, 23.97], [-5.75, 2.71, 6.86], [-7.67, 4.0, 6.68], [-7.67, 1.43, 6.67], [-7.67, 5.43, 8.53], [-5.75, 1.35, 8.64], [-5.75, 4.08, 8.64], [-5.76, 2.71, 10.56], [-7.67, 4.07, 10.52], [-7.67, 1.35, 10.52], [0.0, 0.0, 12.45], [-5.76, 1.36, 12.45], [-5.76, 4.07, 12.45], [-5.76, 2.71, 14.37], [0.0, 4.07, 14.37], [-7.67, 1.36, 14.37], [-7.67, 0.0, 16.29], [-5.76, 1.36, 16.29], [-5.76, 4.07, 16.29], [-5.76, 2.71, 18.21], [-7.67, 4.07, 18.21], [0.0, 1.36, 18.21], [-7.66, 5.43, 20.14], [-5.77, 1.36, 20.13], [-5.76, 4.06, 20.14], [-5.76, 2.68, 22.14], [-7.66, 4.05, 22.08], [-0.02, 1.32, 22.07], [-7.58, 5.36, 24.01], [-5.71, 1.26, 23.93], [-5.67, 4.02, 24.11], [-3.92, 3.51, 45.15], [-0.26, 1.63, 45.23], [-5.68, 0.39, 44.65], [-6.02, 2.47, 44.34], [-2.29, 2.55, 44.05], [-0.26, 0.25, 44.04], [-4.07, 5.09, 44.18], [-2.26, 0.27, 44.06], [-4.17, 1.84, 42.9], [-7.48, 4.27, 42.93], [-7.52, 1.51, 42.57], [-4.21, 4.56, 42.38], [-2.08, 3.15, 41.7], [-2.38, 5.39, 41.29], [-6.17, -0.01, 41.33], [-4.12, 2.88, 41.34], [-0.22, 2.91, 41.32], [-5.98, 3.14, 40.93], [-0.39, 4.61, 40.18], [-3.66, 1.58, 39.99], [-3.67, 4.31, 39.83], [-0.34, 1.88, 39.67], [-5.94, 0.44, 38.9], [-6.17, 2.69, 38.51], [-2.34, 2.69, 38.51], [-0.24, 0.2, 38.52], [-4.08, 0.2, 38.5], [-2.11, 0.44, 38.12], [-4.18, 1.88, 37.35], [-7.51, 4.31, 37.19], [-7.51, 1.6, 37.0], [-4.18, 4.59, 36.84], [-2.11, 3.16, 36.07], [-2.34, 5.4, 35.68], [-6.17, 5.4, 35.68], [-4.08, 2.91, 35.69], [-0.24, 2.91, 35.67], [-5.94, 3.15, 35.29], [-0.34, 4.59, 34.52], [-3.67, 1.6, 34.36], [-3.67, 4.31, 34.17], [-0.34, 1.88, 34.01], [-5.94, 0.44, 33.24], [-6.17, 2.69, 32.85], [-2.34, 2.69, 32.85], [-0.24, 0.2, 32.86], [-4.08, 0.2, 32.84], [-2.11, 0.44, 32.46], [-4.18, 1.88, 31.69], [-7.42, 4.29, 31.51], [-7.45, 1.59, 31.32], [-4.27, 4.58, 31.16], [-2.09, 3.11, 30.49], [-2.33, 5.35, 30.07], [-6.12, 5.4, 30.1], [-4.05, 2.86, 29.9], [-0.25, 2.9, 29.94], [-5.93, 3.22, 29.41], [-0.44, 4.69, 28.95], [-3.86, 1.35, 28.82], [-3.4, 4.13, 28.47], [-0.27, 1.91, 28.27], [-5.94, 5.3, 27.31], [-6.4, 2.84, 27.0], [-2.02, 2.5, 25.88], [-0.13, 0.14, 27.31], [-4.1, 0.1, 27.48], [-0.24, 1.4, 25.79], [-3.13, 0.54, 26.01], [-0.29, 4.03, 26.15]], "largest_force_eV_per_A": 0.071}, "notes_on_the_results": {"warnings": ["BiFeO₃'s bare levels, and so the dipole, are those of its partly filled plane, and may be far from a real surface's. So may the line-up, where the crystals hardly bond.", "The joined cell has rearranged, moving an atom of O in BiFeO₃ by 2.3 Å, and another search could end elsewhere.", "Alone, the slab of BiFeO₃ has rearranged, moving an atom of O by 2.5 Å. Its bare levels are that slab's, and the work is measured against it."]}, "run_times": ["structure search with the learned potential PET-MAD and D3 (130 atoms): 447 s on 16 vCPUs (AMD EPYC).", "r²SCAN+rVV10 potentials and edges of a bulk crystal in our DFT code, 2 runs (3 to 10 atoms): 9 to 40 s each on 16 vCPUs (AMD EPYC, Intel Xeon).", "HSE06 band edges of a bulk crystal in our DFT code, 2 runs (3 to 10 atoms): 5 to 28 s each on 16 vCPUs (AMD EPYC, Intel Xeon).", "r²SCAN+rVV10 relaxation of a slab in our DFT code, 7 runs (60 to 130 atoms): 43 to 1,828 s each on 16 vCPUs (AMD EPYC, Intel Xeon).", "r²SCAN+rVV10 single point of a slab in our DFT code, 7 runs (60 to 130 atoms): 35 to 576 s each on 16 vCPUs (AMD EPYC, Intel Xeon)."]}